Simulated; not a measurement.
{"material": "amorphous As₃₃Si₁₉Te₄₈", "family": "chalcogenide glasses", "design": {"Ge": 0, "As": 33, "Sb": 0, "Si": 19, "Ga": 0, "chalcogens": {"Te": 100}}, "nominal_atomic_percent": {"As": 33, "Si": 19, "Te": 48.0}, "method": "One small cell of this glass, which a learned potential quenched from the melt. r²SCAN-D3 in the DFT code relaxed the atoms without spin, in a cell whose volume the potential had set, and HSE06 was run on the result. A gap lies between a cell's highest filled and lowest empty levels at Γ. The gap without tail states leaves about four orbitals per hundred atoms out of each band. The formation energy is from the elements' crystals, with no correction. The quench is many orders of magnitude faster than any real melt's, and the glass has no hydrogen or pores, so a deposited film may be denser or lighter. This composition may crystallise or unmix when it is really melted. In tests r²SCAN-D3 lowered the potential's resting cells by 20 to 75 meV/atom, so the potential's structures are approximate.", "check_against_measurements": "None of these values has been checked against measurements.", "atoms_in_the_cell": {"As": 26, "Si": 15, "Te": 38}, "shows_crystalline_order": false, "formation_energy_ev_per_atom": 0.086, "r2scan_gap_ev": 0.098, "r2scan_gap_without_tail_states_ev": 1.001, "hse06_gap_ev": 0.219, "hse06_gap_without_tail_states_ev": 1.293, "relaxation": {"converged": true, "steps": 11, "energy_change_ev": -1.658, "largest_force_left_ev_per_angstrom": 0.046}, "structure_from_the_learned_potential": {"cubic_cell_side_angstrom": 13.702, "positions_angstrom": {"As": [[3.289, 3.266, 4.974], [6.58, 1.574, 6.504], [5.584, 8.201, 3.918], [5.069, 0.386, 9.7], [6.51, 2.881, 12.546], [1.586, 13.456, 12.804], [5.081, 6.7, 5.802], [11.526, 1.756, 0.094], [4.1, 12.655, 7.818], [9.666, 12.492, 12.794], [11.66, 3.751, 6.801], [2.227, 8.917, 2.821], [8.003, 12.001, 6.297], [7.993, 4.727, 7.318], [8.025, 3.221, 10.597], [0.815, 12.795, 8.888], [8.631, 13.602, 4.459], [12.19, 13.187, 5.925], [12.283, 0.508, 8.295], [10.17, 1.977, 7.736], [3.301, 2.85, 2.494], [8.706, 5.585, 10.925], [4.504, 10.235, 12.859], [4.878, 2.324, 8.127], [2.894, 9.039, 6.584], [0.048, 2.515, 7.418]], "Si": [[3.415, 5.608, 4.492], [7.644, 12.097, 11.584], [6.717, 5.029, 5.332], [3.819, 9.711, 4.472], [0.344, 10.032, 3.792], [11.527, 4.143, 13.46], [5.785, 13.001, 6.181], [12.309, 3.998, 11.245], [8.029, 9.058, 13.233], [6.397, 3.963, 8.974], [8.848, 7.875, 5.619], [13.051, 11.443, 10.194], [10.394, 1.057, 5.554], [9.487, 5.298, 13.135], [5.652, 2.959, 4.82]], "Te": [[11.561, 1.58, 11.121], [10.791, 12.002, 9.276], [13.214, 11.819, 12.665], [7.851, 7.3, 7.866], [1.276, 6.713, 5.043], [11.233, 3.044, 4.273], [2.348, 7.279, 12.778], [13.52, 7.613, 0.117], [0.71, 1.767, 0.563], [1.736, 0.969, 10.455], [11.236, 8.434, 6.112], [4.48, 12.194, 4.108], [13.318, 8.968, 9.784], [0.919, 4.486, 10.693], [11.917, 8.678, 3.459], [5.062, 5.859, 9.971], [11.033, 5.538, 9.726], [10.041, 7.648, 0.144], [8.526, 6.034, 3.862], [8.852, 0.989, 0.258], [8.883, 10.944, 1.05], [2.241, 8.982, 10.565], [5.735, 12.55, 13.189], [5.813, 8.19, 0.272], [13.078, 5.213, 1.424], [4.201, 4.028, 11.851], [3.814, 5.403, 1.995], [0.837, 10.665, 6.213], [7.648, 9.888, 4.615], [5.779, 1.894, 2.549], [7.781, 9.692, 10.815], [0.138, 12.144, 2.472], [10.815, 12.523, 3.259], [7.462, 4.559, 0.694], [7.641, 13.52, 9.477], [2.788, 10.938, 1.139], [4.881, 10.192, 8.073], [0.516, 1.025, 5.335]]}}, "structure_relaxed_by_dft": {"cubic_cell_side_angstrom": 13.702, "positions_angstrom": {"As": [[3.372, 3.138, 4.814], [6.582, 1.424, 6.432], [5.617, 8.172, 4.048], [4.951, 0.416, 9.661], [6.509, 2.881, 12.513], [1.615, 13.322, 12.912], [5.074, 6.492, 5.792], [11.749, 1.931, 13.551], [3.96, 12.75, 7.821], [9.585, 12.556, 12.776], [11.783, 3.734, 6.457], [2.297, 8.903, 3.0], [7.797, 11.677, 6.668], [7.991, 4.602, 7.292], [8.02, 3.31, 10.597], [0.805, 12.991, 9.067], [8.627, 13.276, 4.913], [12.293, 13.003, 6.129], [12.709, 0.836, 8.087], [10.394, 2.197, 7.835], [3.548, 2.789, 2.295], [8.611, 5.726, 10.902], [4.251, 10.094, 12.961], [4.875, 2.299, 8.041], [2.914, 8.944, 6.718], [0.301, 2.583, 6.925]], "Si": [[3.448, 5.495, 4.353], [7.527, 12.138, 11.547], [6.764, 4.902, 5.261], [3.865, 9.693, 4.654], [0.448, 10.095, 3.952], [11.651, 4.329, 13.179], [5.721, 12.86, 6.257], [12.378, 4.259, 10.932], [8.03, 9.151, 13.345], [6.375, 3.931, 8.962], [8.994, 7.768, 5.617], [12.851, 11.684, 10.273], [10.413, 0.81, 5.88], [9.514, 5.379, 13.052], [5.737, 2.803, 4.695]], "Te": [[11.597, 1.78, 10.906], [10.746, 11.969, 8.98], [12.865, 12.24, 12.777], [7.883, 7.198, 7.803], [1.3, 6.642, 4.812], [10.912, 2.601, 4.206], [2.254, 7.44, 12.979], [13.355, 7.875, 0.131], [1.191, 1.734, 0.679], [1.614, 1.076, 10.696], [11.334, 8.396, 6.214], [4.542, 12.111, 4.102], [13.151, 9.184, 9.97], [0.815, 4.682, 9.825], [12.128, 8.567, 3.557], [4.895, 5.773, 9.873], [10.888, 5.748, 9.583], [9.91, 7.668, 0.412], [8.674, 5.936, 3.912], [9.204, 1.167, 0.256], [8.652, 11.153, 1.068], [2.094, 9.167, 10.74], [5.433, 12.528, 12.917], [5.804, 8.289, 0.442], [12.988, 5.396, 1.329], [4.167, 3.925, 11.77], [3.933, 5.377, 1.85], [0.781, 10.504, 6.434], [7.697, 9.771, 4.635], [5.944, 1.609, 2.486], [7.957, 9.727, 10.887], [0.053, 12.257, 2.726], [10.707, 12.156, 3.656], [7.553, 4.502, 0.636], [7.587, 13.624, 9.507], [2.678, 11.029, 1.195], [4.58, 10.29, 8.378], [0.603, 0.7, 5.052]]}}, "run_times": ["a learned potential's quench at 0.5 K/ps in LAMMPS, 4 melts to a run, 4 runs (400 atoms): 6,336 to 6,481 s each on 4 vCPUs (AMD EPYC).", "a learned potential's quench of 6 small cells in LAMMPS (79 atoms): 223 s on 4 vCPUs (AMD EPYC).", "r²SCAN-D3 relaxation, 6 runs (79 atoms): 116 to 510 s each on 16 vCPUs (Intel Xeon).", "r²SCAN-D3 single point, 6 runs (79 atoms): 22 to 53 s each on 16 vCPUs (Intel Xeon).", "HSE06 single point, 6 runs (79 atoms): 251 to 499 s each on 16 vCPUs (Intel Xeon)."]}